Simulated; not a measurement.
{"material": "Fm-3m Na₂Te(110) on I4/mmm Ba₂ZrS₄(001)", "family": "junctions of semiconductors and insulators", "design": {"substrate": "Ba2ZrS4", "film": "Na2Te", "fit": 1}, "method": "One abrupt interface between two stoichiometric slabs in vacuum, at 0 K, with the film strained to the substrate. Indices are on the axes of each space group's standard setting. Each crystal was relaxed beforehand in r²SCAN+rVV10 in VASP. The learned potential PET-MAD ranked its faces and endings, and with D3 chose the arrangement, and but for magnetic metals and some other magnets set the film's thinning and inner displacements and each slab's far face, which DFT holds as they are. r²SCAN+rVV10 in our DFT code (PAW, 480 eV, dipole correction) relaxed up to 6 Å on each side of the interface, and the same atoms of each slab alone, for up to three pairs of endings. The values are those of the pair with the highest work of separation less the cost of its two cuts, which is the potential's less what the bare slabs gain in DFT. Band edges are those of the unstrained bulk crystals in HSE06, plus any spin–orbit shift from r²SCAN in VASP, lined up by the atoms' potentials in each slab's middle, and followed to the interface along any field there.", "check_against_measurements": {"summary": "The valence offsets were compared with published measurements on 103 pairs, whatever face was measured, and the conduction offsets on 40, many of them derived from measured gaps. They were 0.91 and 0.93 eV off (root mean square). Half of the valence offsets were within 0.38 eV, but 19 missed by over 1 eV, and the worst by 3.9 eV. Sorted afterwards, those with a face that is said to be made neutral by a partly filled plane, or with a warning of a field, did no better than predicting no change, and those with a gap of over 6 eV were about 1.2 eV off. The work and the dipole are unchecked. About a fifth of the library was added after this comparison: most of its magnets, ordered alloys and semimetals, every crystal of over 24 atoms, and those with Pr, Nd or a noble gas.", "properties": {"valence offset": {"bar": "missed, with a mean error in a change of 0.92 eV, against a bar of 0.35 and 1.76 for predicting no change", "least_change_taken_as_resolved": "0.95 eV"}, "conduction offset": {"bar": "missed, with a mean error in a change of 0.70 eV, against a bar of 0.35 and 1.42 for predicting no change", "least_change_taken_as_resolved": "0.95 eV"}}}, "known_limit": "Our DFT code often warns that a k-mesh, which is shifted off Γ, lacks the crystal's symmetry. For 107 bulk crystals with that warning, the HSE06 gaps were within 0.1 eV of VASP's. Its effect on the slabs is untested.", "warnings": ["Nothing tests how far the two crystals would react in time, or whether this interface could be grown. Other faces, endings or oxygen contents can give very different values."], "substrate": {"formula": "Ba2ZrS4", "space_group": "I4/mmm", "lattice_lengths_A": [4.958, 4.958, 15.764], "face": "(001)", "cells_in_the_ending": 1, "outer_planes_before_relaxing": "S, Ba at 0.3 Å, ZrS₂ at 2.6 Å", "on_the_relaxed_bare_face": "each element's outermost atom lies at a depth of 0.0 Å for S, 0.4 Å for Ba and 2.5 Å for Zr", "hse06_gap_eV": 1.36, "r2scan_rvv10_gap_without_spin_orbit_coupling_eV": 0.9, "spin_orbit_coupling_included": true, "bare_ionisation_energy_eV": 4.93, "bare_electron_affinity_eV": 3.57}, "film": {"formula": "Na2Te", "space_group": "Fm-3m", "lattice_lengths_A": [7.223, 7.223, 7.223], "face": "(110)", "cells_in_the_ending": 1, "outer_planes_before_relaxing": "Na₂Te, Na₂Te at 2.6 Å", "on_the_relaxed_bare_face": "each element's outermost atom lies at a depth of 0.0 Å for Te and 0.0 Å for Na", "note": "The lattice lengths are the unstrained crystal's, and the bare levels the strained film's.", "hse06_gap_eV": 2.72, "r2scan_rvv10_gap_without_spin_orbit_coupling_eV": 2.66, "spin_orbit_coupling_included": true, "bare_ionisation_energy_eV": 5.03, "bare_electron_affinity_eV": 2.31}, "fit": "2 cells of Na₂Te(110) on 3 of Ba₂ZrS₄(001), with [1-10] along [010], in 73.8 Å² and 111 atoms; the film is strained by +3.0% and −2.9% in the plane and −0.1% along its normal", "values": {"valence_offset_eV": 0.42, "conduction_offset_eV": 1.77, "work_of_separation_J_per_m2": 0.59, "shortest_distance_across_A": 2.74, "interface_dipole_eV": 0.51, "alignment": "staggered (type II), with the lower conduction edge in Ba₂ZrS₄ and the higher valence edge in Na₂Te"}, "standard_errors": {}, "definitions": {"valence_offset_eV": "The film's valence edge less the substrate's.", "conduction_offset_eV": "The film's conduction edge less the substrate's.", "work_of_separation_J_per_m2": "The energy to part the interface into two relaxed slabs, with the film still strained.", "shortest_distance_across_A": "The shortest distance between an atom of the substrate and one of the film.", "interface_dipole_eV": "How far joining raises the film's levels against the substrate's, from where a common vacuum level puts them."}, "search": ["the learned potential PET-MAD, with D3's dispersion, relaxed 32 placings, and has a work of separation of 0.64 J/m² for this one", "Ba₂ZrS₄ ends, before relaxing and in one cell of its face, in S, Ba at 0.3 Å, ZrS₂ at 2.6 Å", "Na₂Te ends, before relaxing and in one cell of its face, in Na₂Te, Na₂Te at 2.6 Å"], "other_endings": [], "bonding": "shortest distance across 2.74 Å (Na–S, the film's atom first); contacts within 1.17 times their covalent radii and 0.7 Å of both atoms' shortest: Na–S 5.4 per nm² at 2.74–3.05 Å, Te–Ba 2.7 per nm² at 3.39–3.40 Å", "structure": {"cell_A": [[4.958, 0.0, 0.0], [0.0, 14.875, 0.0], [0.0, 0.0, 56.0]], "symbols": "S Ba Zr S S Ba S S Ba Zr S S Ba S S Ba Zr S S Ba S S Ba Zr S S Ba S S Ba Zr S S Ba S S Ba Zr S S Ba S S Ba Zr S S Ba S S Ba Zr S S Ba S S Ba Zr S S Ba S Na Na Te Na Na Te Na Na Te Na Na Te Na Na Te Na Na Te Na Na Te Na Na Te Na Na Te Na Na Te Na Na Te Na Na Te Na Na Te Na Na Te Na Na Te Na Na Te", "substrate_atoms": 63, "positions_from_the_learned_potential_A": [[4.95, 4.95, 7.31], [2.49, 2.48, 7.75], [0.0, 4.96, 9.85], [2.48, 4.96, 9.89], [0.01, 2.48, 9.89], [2.48, 2.48, 12.12], [0.0, 0.0, 12.46], [2.48, 2.48, 15.19], [0.0, 0.0, 15.53], [2.48, 2.48, 17.77], [4.96, 2.48, 17.77], [2.48, 4.96, 17.77], [4.96, 4.96, 20.0], [2.48, 2.48, 20.35], [4.96, 4.96, 23.07], [2.48, 2.48, 23.41], [4.96, 0.02, 25.63], [2.48, 14.86, 25.61], [0.0, 2.48, 25.49], [2.48, 2.48, 27.72], [0.0, 0.24, 28.16], [4.95, 9.91, 7.31], [2.49, 7.44, 7.75], [0.0, 9.91, 9.85], [2.48, 9.91, 9.89], [0.01, 7.44, 9.89], [2.48, 7.44, 12.12], [0.0, 4.96, 12.46], [2.48, 7.44, 15.19], [0.0, 4.96, 15.53], [2.48, 7.44, 17.77], [4.96, 7.44, 17.77], [2.48, 9.92, 17.77], [4.96, 9.92, 20.0], [2.48, 7.44, 20.35], [4.96, 9.92, 23.07], [2.48, 7.44, 23.41], [4.96, 4.94, 25.63], [2.48, 4.99, 25.61], [0.0, 7.44, 25.71], [2.48, 7.37, 27.83], [4.96, 4.72, 28.15], [4.95, 14.87, 7.31], [2.49, 12.39, 7.75], [0.0, 14.87, 9.85], [2.48, 14.87, 9.89], [0.01, 12.39, 9.89], [2.48, 12.4, 12.12], [0.0, 9.92, 12.46], [2.48, 12.4, 15.19], [0.0, 9.92, 15.53], [2.48, 12.4, 17.77], [4.96, 12.4, 17.77], [2.48, 14.88, 17.77], [4.96, 14.88, 20.0], [2.48, 12.4, 20.35], [4.96, 14.88, 23.07], [2.48, 12.4, 23.41], [4.96, 9.92, 25.69], [2.48, 9.93, 25.69], [0.0, 12.4, 25.72], [2.49, 12.49, 27.82], [4.96, 9.9, 28.36], [2.49, 8.22, 48.65], [2.49, 11.59, 48.65], [0.01, 9.9, 48.69], [0.0, 11.72, 46.2], [0.0, 8.09, 46.19], [2.48, 13.63, 46.27], [2.48, 8.03, 43.66], [2.48, 11.78, 43.66], [0.0, 9.9, 43.66], [0.0, 11.75, 41.11], [0.0, 8.06, 41.11], [2.48, 13.62, 41.11], [2.48, 8.03, 38.56], [2.48, 11.78, 38.56], [0.0, 9.9, 38.56], [0.0, 11.75, 36.01], [0.0, 8.06, 36.01], [2.48, 13.62, 36.01], [2.49, 8.1, 33.56], [2.49, 11.71, 33.56], [0.01, 9.9, 33.52], [0.01, 11.56, 30.86], [4.95, 8.23, 30.88], [2.49, 13.39, 31.1], [2.49, 0.78, 48.65], [2.49, 4.15, 48.65], [0.01, 2.47, 48.69], [0.0, 4.29, 46.2], [0.0, 0.65, 46.19], [2.48, 6.19, 46.27], [2.48, 0.59, 43.66], [2.48, 4.35, 43.66], [0.0, 2.47, 43.66], [0.0, 4.31, 41.11], [0.0, 0.63, 41.11], [2.48, 6.19, 41.11], [2.48, 0.59, 38.56], [2.48, 4.35, 38.56], [0.0, 2.47, 38.56], [0.0, 4.31, 36.01], [0.0, 0.63, 36.01], [2.48, 6.19, 36.01], [2.48, 0.57, 33.41], [2.48, 4.36, 33.42], [4.96, 2.46, 33.29], [4.95, 4.65, 30.88], [0.01, 0.27, 30.88], [2.48, 6.4, 31.09]], "relaxed_positions_A": [[4.95, 4.95, 7.31], [2.49, 2.48, 7.75], [0.0, 4.96, 9.85], [2.48, 4.96, 9.89], [0.01, 2.48, 9.89], [2.48, 2.48, 12.12], [0.0, 0.0, 12.46], [2.48, 2.48, 15.19], [0.0, 0.0, 15.53], [2.48, 2.48, 17.77], [4.96, 2.48, 17.77], [2.48, 4.96, 17.77], [4.96, 4.96, 20.0], [2.48, 2.48, 20.35], [4.96, 4.96, 23.07], [2.48, 2.48, 23.41], [4.96, 0.02, 25.65], [2.48, 14.87, 25.61], [0.0, 2.48, 25.5], [2.48, 2.48, 27.75], [0.0, 0.24, 28.16], [4.95, 9.91, 7.31], [2.49, 7.44, 7.75], [0.0, 9.91, 9.85], [2.48, 9.91, 9.89], [0.01, 7.44, 9.89], [2.48, 7.44, 12.12], [0.0, 4.96, 12.46], [2.48, 7.44, 15.19], [0.0, 4.96, 15.53], [2.48, 7.44, 17.77], [4.96, 7.44, 17.77], [2.48, 9.92, 17.77], [4.96, 9.92, 20.0], [2.48, 7.44, 20.35], [4.96, 9.92, 23.07], [2.48, 7.44, 23.41], [4.96, 4.94, 25.65], [2.48, 4.97, 25.61], [0.0, 7.44, 25.71], [2.48, 7.36, 27.85], [4.96, 4.72, 28.16], [4.95, 14.87, 7.31], [2.49, 12.39, 7.75], [0.0, 14.87, 9.85], [2.48, 14.87, 9.89], [0.01, 12.39, 9.89], [2.48, 12.4, 12.12], [0.0, 9.92, 12.46], [2.48, 12.4, 15.19], [0.0, 9.92, 15.53], [2.48, 12.4, 17.77], [4.96, 12.4, 17.77], [2.48, 14.88, 17.77], [4.96, 14.88, 20.0], [2.48, 12.4, 20.35], [4.96, 14.88, 23.07], [2.48, 12.4, 23.41], [4.96, 9.92, 25.71], [2.48, 9.92, 25.69], [0.0, 12.4, 25.72], [2.48, 12.49, 27.85], [4.96, 9.9, 28.36], [2.49, 8.22, 48.71], [2.49, 11.59, 48.7], [0.01, 9.9, 48.74], [0.0, 11.72, 46.25], [0.0, 8.08, 46.25], [2.48, 13.62, 46.33], [2.48, 8.03, 43.72], [2.48, 11.78, 43.72], [0.0, 9.9, 43.72], [0.0, 11.74, 41.17], [0.0, 8.06, 41.17], [2.48, 13.62, 41.17], [2.48, 8.03, 38.61], [2.48, 11.78, 38.61], [0.0, 9.9, 38.61], [0.0, 11.74, 36.06], [0.0, 8.06, 36.06], [2.48, 13.62, 36.06], [2.48, 8.09, 33.61], [2.48, 11.71, 33.61], [0.0, 9.9, 33.55], [0.0, 11.55, 30.9], [4.96, 8.24, 30.92], [2.48, 13.38, 31.12], [2.49, 0.78, 48.71], [2.49, 4.15, 48.7], [0.01, 2.47, 48.74], [0.0, 4.29, 46.25], [0.0, 0.65, 46.25], [2.48, 6.19, 46.33], [2.48, 0.59, 43.72], [2.48, 4.34, 43.72], [0.0, 2.47, 43.72], [0.0, 4.31, 41.17], [0.0, 0.63, 41.17], [2.48, 6.18, 41.17], [2.48, 0.59, 38.61], [2.48, 4.34, 38.61], [0.0, 2.47, 38.61], [0.0, 4.31, 36.06], [0.0, 0.63, 36.06], [2.48, 6.18, 36.06], [2.48, 0.56, 33.47], [2.48, 4.38, 33.47], [4.96, 2.46, 33.29], [4.96, 4.65, 30.9], [0.0, 0.28, 30.9], [2.48, 6.42, 31.11]], "largest_force_eV_per_A": 0.057}, "run_times": ["structure search with the learned potential PET-MAD and D3 (111 atoms): 92 s on 16 vCPUs (AMD EPYC).", "r²SCAN+rVV10 potentials and edges of a bulk crystal in our DFT code, 2 runs (3 to 7 atoms): 5 to 7 s each on 16 vCPUs (AMD EPYC).", "HSE06 band edges of a bulk crystal in our DFT code, 2 runs (3 to 7 atoms): 6 to 10 s each on 16 vCPUs (AMD EPYC).", "r²SCAN+rVV10 relaxation of a slab in our DFT code, 3 runs (48 to 111 atoms): 27 to 375 s each on 16 vCPUs (AMD EPYC, Intel Xeon).", "r²SCAN+rVV10 single point of a slab in our DFT code, 3 runs (48 to 111 atoms): 19 to 170 s each on 16 vCPUs (AMD EPYC, Intel Xeon)."]}